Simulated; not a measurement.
{"property": "nucleation of a metal on a surface: a small cluster, flat against heaped", "metal": "Ru", "atoms": 4, "substrate": "bare TiN(100)", "series": ["Ru clusters on bare TiN(100), by the number of atoms", "Clusters of 4 atoms on bare TiN(100), by the metal", "Clusters of 4 Ru atoms, by the substrate"], "slab": "The slab was cut from the bulk crystal, with 4 atomic layers. The lowest 2 are held at the bulk's places. Its cell has 104 atoms. ", "method": "Plane-wave PAW DFT, with a dipole correction, a 3×3 k-mesh and 0.15 eV of Gaussian smearing, from which the energies are extrapolated to none. r²SCAN+rVV10 (cutoff 510 eV) chose the structures. RPBE (510 eV) and PBEsol (510 eV) relaxed those again wherever they give a value, with no wider search. All are on r²SCAN+rVV10's lattice. In the DFT code each final energy had a search for lower electronic states with collinear spins, which doesn't try every magnetic order. There is no spin–orbit, zero-point or thermal term, and no vibrations were calculated. The free atom is in each method's lowest state, which needn't be the real atom's.", "search": "The learned potentials PET-MAD-S v1.6.0 and PET-OMat-S v1.0.0 (with D3) and a third one relaxed 450 random, grown and altered starts, and any that split or came within 4.3 Å of its periodic image was dropped. r²SCAN+rVV10 at 450 eV on a 2×2 k-mesh shifted off Γ began to relax 17 of their low structures, and went on with 4, of which 2 had the full settings. A potential also chose some of the relaxations' steps, but every structure here ends on DFT's own forces (at most 0.06 eV/Å, or 0.08 in the other relaxed methods).", "definitions": "A cluster is heaped if an atom sits on top of others, or stands over 1.2 Å above one and clearly further from the slab, so an upright one counts. Any other is called flat, and can be tilted, puckered or even three-dimensional. Either may be a saddle. One under which a bond of the slab has parted counts apart, as reacted. Reactions, alloying and defects weren't searched for. But for their difference, the energies are of the lower of flat and heaped, and a positive binding is a gain.", "known_errors": "This method missed our own marks against measurements. In r²SCAN+rVV10, dimers' binding on metals had a median error of 47% (0.09 eV; always guessing the measured median gives 34%), too strong in 6 of 14, with the right sign in 10 of 11 changes over 0.1 eV. Lone atoms' binding, nearly all on metals, had a median error of 26% (0.53 eV; always guessing the measured median gives 15%), too strong in 21 of 26, with the right sign in 48 of 62 changes over 0.1 eV. Whether the flat cluster of six is the lower gave the observed wetting in 50 of 59 pairs, and wrongly said 'wets' in 9 and 'does not wet' in 0, while guessing that metals alone are wetted gets 50. No nitride, silica or passivated face was among these. A search of twice the effort from another seed, on 25 random pairs of this sort, ended over 0.1 eV lower for 8 of 129 structures and as much higher for 1 (by at most 1.2 eV, or 11% of that one's binding against free atoms). It found 6 forms that the first hadn't, and missed 3. With a denser mesh (and a metal one layer thicker) or a wider sheet, the binding per atom of 12 clusters of four against free atoms moved by at most 0.09 eV (2%). Heaped less flat moved by at most 0.11 eV (10% of its mean size), but for one case whose new search missed the lowest heap, by 2.0 eV.", "energies_eV": {"heaped less flat, for the whole cluster (positive if flat is lower)": {"r²SCAN+rVV10": 0.23, "RPBE": 0.14, "PBEsol": 0.7}, "binding per atom, against lone adatoms": {"r²SCAN+rVV10": 0.93, "RPBE": 0.86, "PBEsol": 1.09}, "binding of the last atom, against a lone adatom": {"r²SCAN+rVV10": 1.44, "RPBE": 1.32, "PBEsol": 1.79}, "energy per atom over the bulk metal": {"r²SCAN+rVV10": 2.1, "RPBE": 1.97, "PBEsol": 2.12}, "binding per atom, against free atoms": {"r²SCAN+rVV10": 4.57, "RPBE": 4.0, "PBEsol": 5.64}, "binding against two clusters, of 2 and 2 atoms": {"r²SCAN+rVV10": 1.6, "RPBE": 1.57, "PBEsol": 2.1}}, "agreement_on_the_sign": {"heaped less flat, for the whole cluster (positive if flat is lower)": "all 3 methods agree", "binding per atom, against lone adatoms": "all 3 methods agree"}, "structures_in_r²SCAN+rVV10": {"surface_cell_ang": [[10.77, 0.0], [0.0, 10.77]], "flat": {"shape": "planar", "raised_atoms": 0, "distances_between_neighbours_ang": [2.41, 2.41, 2.41, 2.41], "each_atom's_nearest_in_the_slab_ang": ["N 1.99", "N 1.99", "N 1.99", "N 1.99"], "heights_over_the_clean_slab's_highest_atom_but_H_ang": [1.84, 1.84, 1.84, 1.84], "largest_move_of_a_slab_atom_but_H_ang": 0.13, "bader_charge_e": -0.58, "atoms'_Hirshfeld_moments_muB": [0.9, 0.9, 0.9, 0.9], "moment_of_the_cell_muB": 3.5, "work_function_eV": 4.1, "binding_within_the_cluster_lifted_off_and_frozen_eV": 9.82, "binding_of_that_frozen_cluster_to_the_slab_eV": 8.45, "distance_to_its_periodic_image_ang": 7.5, "atoms_from_its_middle_ang": ["Ru -1.67 -0.34 0.00", "Ru -0.34 1.67 0.00", "Ru 1.67 0.34 0.00", "Ru 0.34 -1.67 0.00"], "nearest_slab_atoms_ang": ["N 2.10 0.42 -1.94", "N -0.42 2.10 -1.94", "N 0.42 -2.10 -1.94", "N -2.10 -0.42 -1.94", "Ti 0.00 0.00 -1.96", "Ti 2.57 -1.72 -1.93", "Ti 1.72 2.57 -1.93", "Ti -2.58 1.72 -1.93", "Ti -1.72 -2.58 -1.93", "Ti -0.83 4.17 -1.94", "Ti 4.17 0.83 -1.94", "Ti 0.83 -4.17 -1.94", "Ti -4.17 -0.83 -1.94"]}, "heaped": {"shape": "three-dimensional", "raised_atoms": 1, "distances_between_neighbours_ang": [2.39, 2.39, 2.52, 2.6, 2.6], "each_atom's_nearest_in_the_slab_ang": ["N 1.96", "N 1.95", "N 1.96", "Ti 3.29"], "heights_over_the_clean_slab's_highest_atom_but_H_ang": [1.78, 1.78, 1.78, 3.31], "largest_move_of_a_slab_atom_but_H_ang": 0.19, "bader_charge_e": -0.94, "atoms'_Hirshfeld_moments_muB": [0.8, 0.9, 0.8, 1.7], "moment_of_the_cell_muB": 3.5, "work_function_eV": 3.84, "binding_within_the_cluster_lifted_off_and_frozen_eV": 9.51, "binding_of_that_frozen_cluster_to_the_slab_eV": 8.53, "distance_to_its_periodic_image_ang": 7.2, "atoms_from_its_middle_ang": ["Ru 0.78 -1.71 -0.38", "Ru -1.40 -0.28 -0.38", "Ru 0.05 1.88 -0.38", "Ru 0.57 0.11 1.14"], "nearest_slab_atoms_ang": ["N -1.66 -0.33 -2.32", "N 0.03 2.21 -2.31", "N 0.88 -2.02 -2.31", "Ti 0.54 0.11 -2.15", "Ti -2.10 1.78 -2.17", "Ti -1.25 -2.45 -2.17", "Ti 2.97 -1.57 -2.21", "Ti 2.14 2.59 -2.22", "Ti -3.73 -0.74 -2.24", "Ti 1.29 -4.08 -2.26", "Ti -0.39 4.26 -2.26"]}}, "lone_adatom": {"binding_against_the_free_atom_eV": {"r²SCAN+rVV10": 3.64, "RPBE": 3.14, "PBEsol": 4.56}, "in_r²SCAN+rVV10": {"each_atom's_nearest_in_the_slab_ang": ["N 1.92"], "heights_over_the_clean_slab's_highest_atom_but_H_ang": [1.67], "largest_move_of_a_slab_atom_but_H_ang": 0.2, "bader_charge_e": -0.47, "atoms'_Hirshfeld_moments_muB": [0.0], "moment_of_the_cell_muB": 0.0, "work_function_eV": 2.92}}, "free_atom's_unpaired_electrons": {"r²SCAN+rVV10": 4.0, "RPBE": 4.0, "PBEsol": 4.0}, "bulk_metal_cohesive_energy_eV": {"r²SCAN+rVV10": 6.67, "RPBE": 5.98, "PBEsol": 7.77}, "clean_slab_in_r²SCAN+rVV10": {"work_function_eV": 2.77}, "other_runs": "Those of the lone adatom, the clean slab and the other references are in this pair's record of two atoms, and each smaller cluster's in its own.", "run_times": ["relaxations with a learned potential, and not DFT, 5 runs (108 atoms): 1 to 13 s each on one shared H100.", "search for a cluster's structures on the learned potential PET-MAD-S v1.6.0 (108 atoms): 588 s on 8 vCPUs (AMD EPYC).", "search for a cluster's structures on the learned potential PET-OMat-S v1.0.0 (108 atoms): 641 s on 8 vCPUs (AMD EPYC).", "r²SCAN+rVV10 points of a first look at a cluster, in the DFT code, 5 runs (108 atoms): 129 to 212 s each on 16 vCPUs (AMD EPYC).", "r²SCAN+rVV10 points of a first look at a cluster (first steps chosen on PET-MAD-S v1.6.0, corrected to them), in the DFT code, 9 runs (108 atoms): 173 to 250 s each on 16 vCPUs (AMD EPYC).", "r²SCAN+rVV10 points of a first look at a cluster (first steps chosen on PET-OMat-S v1.0.0, corrected to them), in the DFT code, 3 runs (108 atoms): 173 to 179 s each on 16 vCPUs (AMD EPYC).", "r²SCAN+rVV10 points that relax a cluster (first steps chosen on PET-MAD-S v1.6.0, corrected to them), in the DFT code, 3 runs (108 atoms): 230 to 331 s each on 16 vCPUs (AMD EPYC).", "r²SCAN+rVV10 points that relax a cluster (first steps chosen on PET-OMat-S v1.0.0, corrected to them), in the DFT code (108 atoms): 161 s on 16 vCPUs (AMD EPYC).", "r²SCAN+rVV10 points that relax a cluster, with the search for lower states (first steps chosen on PET-MAD-S v1.6.0, corrected to them), in the DFT code, 2 runs (108 atoms): 1,030 to 1,127 s each on 32 vCPUs (AMD EPYC).", "RPBE points that relax a cluster, with the search for lower states (first steps chosen on PET-MAD-S v1.6.0, corrected to them), in the DFT code, 2 runs (108 atoms): 372 to 807 s each on 32 vCPUs (AMD EPYC, Intel Xeon).", "PBEsol points that relax a cluster, with the search for lower states (first steps chosen on PET-MAD-S v1.6.0, corrected to them), in the DFT code, 2 runs (108 atoms): 387 to 526 s each on 32 vCPUs (AMD EPYC).", "r²SCAN+rVV10 single points of a cluster lifted off its slab, with the search for lower states, in the DFT code, 2 runs (4 atoms): 256 to 325 s each on 8 vCPUs (AMD EPYC)."]}